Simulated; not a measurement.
{"material": "R-3m KYS₂(0001) on I4₁/amd YVO₄(100)", "family": "junctions of semiconductors and insulators", "design": {"substrate": "YVO4", "film": "KYS2", "fit": 1}, "method": "One abrupt interface between two stoichiometric slabs in vacuum, at 0 K, with the film strained to the substrate. Indices are on the axes of each space group's standard setting. Each crystal was relaxed beforehand in r²SCAN+rVV10 in VASP. The learned potential PET-MAD ranked its faces and endings, and with D3 chose the arrangement, and but for magnetic metals and some other magnets set the film's thinning and inner displacements and each slab's far face, which DFT holds as they are. r²SCAN+rVV10 in our DFT code (PAW, 480 eV, dipole correction) relaxed up to 6 Å on each side of the interface, and the same atoms of each slab alone, for up to three pairs of endings. The values are those of the pair with the highest work of separation less the cost of its two cuts, which is the potential's less what the bare slabs gain in DFT. Band edges are those of the unstrained bulk crystals in HSE06, plus any spin–orbit shift from r²SCAN in VASP, lined up by the atoms' potentials in each slab's middle, and followed to the interface along any field there.", "check_against_measurements": {"summary": "The valence offsets were compared with published measurements on 103 pairs, whatever face was measured, and the conduction offsets on 40, many of them derived from measured gaps. They were 0.91 and 0.93 eV off (root mean square). Half of the valence offsets were within 0.38 eV, but 19 missed by over 1 eV, and the worst by 3.9 eV. Sorted afterwards, those with a face that is said to be made neutral by a partly filled plane, or with a warning of a field, did no better than predicting no change, and those with a gap of over 6 eV were about 1.2 eV off. The work and the dipole are unchecked. About a fifth of the library was added after this comparison: most of its magnets, ordered alloys and semimetals, every crystal of over 24 atoms, and those with Pr, Nd or a noble gas.", "properties": {"valence offset": {"bar": "missed, with a mean error in a change of 0.92 eV, against a bar of 0.35 and 1.76 for predicting no change", "least_change_taken_as_resolved": "0.95 eV"}, "conduction offset": {"bar": "missed, with a mean error in a change of 0.70 eV, against a bar of 0.35 and 1.42 for predicting no change", "least_change_taken_as_resolved": "0.95 eV"}}}, "known_limit": "Our DFT code often warns that a k-mesh, which is shifted off Γ, lacks the crystal's symmetry. For 107 bulk crystals with that warning, the HSE06 gaps were within 0.1 eV of VASP's. Its effect on the slabs is untested.", "warnings": ["Nothing tests how far the two crystals would react in time, or whether this interface could be grown. Other faces, endings or oxygen contents can give very different values."], "caution": "Some of these results are doubtful; see the notes after them.", "substrate": {"formula": "YVO4", "space_group": "I4_1/amd", "lattice_lengths_A": [7.104, 7.104, 6.284], "face": "(100)", "cells_in_the_ending": 1, "outer_planes_before_relaxing": "O₂, Y₂V₂O₄ at 1.3 Å, O₂ at 2.6 Å", "on_the_relaxed_bare_face": "each element's outermost atom lies at a depth of 0.0 Å for O, 1.2 Å for V and 1.3 Å for Y", "hse06_gap_eV": 4.45, "r2scan_rvv10_gap_without_spin_orbit_coupling_eV": 3.3, "spin_orbit_coupling_included": true, "bare_ionisation_energy_eV": 8.65, "bare_electron_affinity_eV": 4.19}, "film": {"formula": "KYS2", "space_group": "R-3m", "lattice_lengths_A": [4.027, 4.027, 21.817], "face": "(0001)", "cells_in_the_ending": 2, "outer_planes_before_relaxing": "K, S₂ at 2.2 Å", "on_the_relaxed_bare_face": "each element's outermost atom lies at a depth of 0.0 Å for K, 1.8 Å for S and 3.2 Å for Y", "note": "The lattice lengths are the unstrained crystal's, and the bare levels the strained film's.", "hse06_gap_eV": 3.25, "r2scan_rvv10_gap_without_spin_orbit_coupling_eV": 2.68, "spin_orbit_coupling_included": true, "bare_ionisation_energy_eV": 2.76, "bare_electron_affinity_eV": -0.49}, "fit": "6 cells of KYS₂(0001) on 2 of YVO₄(100), with [1-100] along [010], in 89.3 Å² and 216 atoms; the film is strained by +4.0% and +1.9% in the plane and −2.0% along its normal", "values": {"valence_offset_eV": 3.71, "conduction_offset_eV": 2.51, "work_of_separation_J_per_m2": 0.27, "shortest_distance_across_A": 2.76, "interface_dipole_eV": -2.18, "alignment": "staggered (type II), with the lower conduction edge in YVO₄ and the higher valence edge in KYS₂"}, "standard_errors": {"valence_offset_eV": 0.2, "conduction_offset_eV": 0.2, "interface_dipole_eV": 0.2}, "definitions": {"valence_offset_eV": "The film's valence edge less the substrate's.", "conduction_offset_eV": "The film's conduction edge less the substrate's.", "work_of_separation_J_per_m2": "The energy to part the interface into two relaxed slabs, with the film still strained.", "shortest_distance_across_A": "The shortest distance between an atom of the substrate and one of the film.", "interface_dipole_eV": "How far joining raises the film's levels against the substrate's, from where a common vacuum level puts them.", "standard_errors": "Rough allowances for tied endings, a field in a slab, charge in r²SCAN's bands or a semimetal's gap on the k-mesh. They aren't statistical, and leave out the method's own error."}, "search": ["the learned potential PET-MAD, with D3's dispersion, relaxed 32 placings, and has a work of separation of 0.55 J/m² for this one", "YVO₄ ends, before relaxing and in one cell of its face, in O₂, Y₂V₂O₄ at 1.3 Å, O₂ at 2.6 Å", "KYS₂(0001) is made neutral by a partly filled outer plane, and ends, before relaxing and in 2 cells of its face, in K, S₂ at 2.2 Å"], "other_endings": [], "bonding": "shortest distance across 2.76 Å (K–O, the film's atom first); contacts within 1.17 times their covalent radii and 0.7 Å of both atoms' shortest: K–O 4.5 per nm² at 2.76–3.14 Å", "structure": {"cell_A": [[0.0, 7.104, 0.0], [-12.567, 0.0, 0.0], [0.0, 0.0, 57.6]], "symbols": "O O Y Y V V O O O O O O O O Y Y V V O O O O O O O O Y Y V V O O O O O O O O Y Y V V O O O O O O O O Y Y V V O O O O O O O O Y Y V V O O O O O O O O Y Y V V O O O O O O O O Y Y V V O O O O O O O O Y Y V V O O O O O O O O Y Y V V O O O O O O O O Y Y V V O O O O O O O O Y Y V V O O O O O O K S S Y Y S S K K S S Y Y S S K K S S Y Y S S K K S S Y Y S S K K S S Y Y S S K K S S Y Y S S K K S S Y Y S S K K S S Y Y S S K K S S Y Y S S K", "substrate_atoms": 144, "positions_from_the_learned_potential_A": [[-1.16, 3.55, 7.22], [-0.4, 0.0, 7.22], [-4.75, 7.1, 8.54], [-3.1, 3.55, 8.54], [-6.29, 3.55, 8.4], [-1.56, 7.1, 8.4], [-5.15, 2.25, 8.35], [-2.7, 1.3, 8.35], [-5.15, 4.85, 8.35], [-2.7, 5.8, 8.35], [-0.5, 7.1, 9.78], [-1.07, 3.55, 9.78], [-4.25, 7.1, 10.72], [-3.61, 3.55, 10.72], [-1.56, 3.55, 12.0], [-6.3, 7.1, 12.01], [-3.14, 7.1, 12.03], [-4.71, 3.55, 12.03], [-2.06, 5.8, 12.04], [-5.8, 4.86, 12.03], [-2.06, 1.31, 12.03], [-5.8, 2.24, 12.03], [-3.62, 3.55, 13.33], [-4.24, 0.0, 13.33], [-1.09, 3.55, 14.26], [-0.48, 0.0, 14.26], [-4.71, 0.0, 15.57], [-3.14, 3.55, 15.57], [-6.28, 3.55, 15.57], [-1.57, 0.0, 15.57], [-5.19, 2.24, 15.57], [-2.67, 1.31, 15.57], [-5.19, 4.87, 15.57], [-2.67, 5.79, 15.57], [-0.48, 0.0, 16.89], [-1.09, 3.55, 16.89], [-4.24, 0.0, 17.81], [-3.62, 3.55, 17.81], [-1.57, 3.55, 19.13], [-6.28, 0.0, 19.13], [-3.14, 0.0, 19.13], [-4.71, 3.55, 19.13], [-2.05, 5.79, 19.13], [-5.81, 4.87, 19.13], [-2.05, 1.31, 19.13], [-5.81, 2.24, 19.13], [-3.62, 3.55, 20.44], [-4.24, 0.0, 20.44], [-1.09, 3.55, 21.36], [-0.48, 0.0, 21.36], [-4.69, 0.0, 22.65], [-3.16, 3.55, 22.65], [-6.29, 3.55, 22.66], [-1.57, 0.0, 22.66], [-5.2, 2.25, 22.67], [-2.66, 1.31, 22.67], [-5.2, 4.86, 22.69], [-2.65, 5.8, 22.69], [-0.46, 0.02, 23.98], [-1.12, 3.54, 23.98], [-4.18, 0.05, 24.95], [-3.67, 3.51, 24.95], [-1.62, 3.57, 26.1], [-6.24, 7.09, 26.11], [-3.15, 0.02, 26.34], [-4.71, 3.54, 26.33], [-2.03, 5.8, 26.36], [-5.83, 4.86, 26.35], [-1.99, 1.31, 26.48], [-5.86, 2.25, 26.47], [-3.56, 3.51, 27.54], [-4.32, 0.03, 27.53], [-7.45, 3.55, 7.22], [-6.69, 0.0, 7.22], [-11.03, 7.1, 8.54], [-9.39, 3.55, 8.54], [-0.01, 3.55, 8.4], [-7.84, 7.1, 8.4], [-11.43, 2.25, 8.35], [-8.99, 1.3, 8.35], [-11.43, 4.85, 8.35], [-8.98, 5.8, 8.35], [-6.78, 7.1, 9.78], [-7.35, 3.55, 9.78], [-10.53, 7.1, 10.72], [-9.89, 3.55, 10.72], [-7.84, 3.55, 12.0], [-0.01, 7.1, 12.01], [-9.43, 7.1, 12.03], [-10.99, 3.55, 12.03], [-8.34, 5.8, 12.04], [-12.08, 4.86, 12.03], [-8.34, 1.31, 12.03], [-12.08, 2.24, 12.03], [-9.9, 3.55, 13.33], [-10.52, 0.0, 13.33], [-7.38, 3.55, 14.26], [-6.76, 0.0, 14.26], [-11.0, 0.0, 15.57], [-9.43, 3.55, 15.57], [0.0, 3.55, 15.57], [-7.85, 0.0, 15.57], [-11.47, 2.24, 15.57], [-8.95, 1.31, 15.57], [-11.47, 4.87, 15.57], [-8.95, 5.79, 15.57], [-6.76, 0.0, 16.89], [-7.38, 3.55, 16.89], [-10.52, 0.0, 17.81], [-9.9, 3.55, 17.81], [-7.85, 3.55, 19.13], [0.0, 0.0, 19.13], [-9.43, 0.0, 19.13], [-11.0, 3.55, 19.13], [-8.33, 5.79, 19.13], [-12.09, 4.87, 19.13], [-8.33, 1.31, 19.13], [-12.09, 2.24, 19.13], [-9.9, 3.55, 20.44], [-10.52, 0.0, 20.44], [-7.38, 3.55, 21.36], [-6.76, 0.0, 21.36], [-10.98, 0.0, 22.64], [-9.44, 3.55, 22.65], [-0.01, 3.55, 22.66], [-7.85, 0.0, 22.66], [-11.48, 2.25, 22.67], [-8.94, 1.31, 22.67], [-11.49, 4.86, 22.68], [-8.93, 5.79, 22.68], [-6.73, 0.02, 23.98], [-7.4, 3.54, 23.98], [-10.48, 0.02, 24.93], [-9.96, 3.53, 24.94], [-7.9, 3.57, 26.11], [-12.52, 7.09, 26.11], [-9.43, 0.0, 26.3], [-10.99, 3.55, 26.31], [-8.29, 5.81, 26.33], [-12.13, 4.86, 26.34], [-8.3, 1.31, 26.41], [-12.14, 2.25, 26.43], [-9.82, 3.55, 27.5], [-10.59, 0.02, 27.5], [-1.22, 1.64, 50.38], [-1.22, 3.98, 48.54], [-3.31, 0.47, 48.59], [-1.22, 6.35, 47.16], [-3.32, 2.84, 47.1], [-1.22, 1.62, 45.68], [-3.31, 5.22, 45.69], [-3.31, 0.47, 43.58], [-1.22, 4.02, 43.58], [-3.31, 2.83, 41.45], [-1.22, 6.39, 41.45], [-3.31, 5.21, 40.01], [-1.22, 1.65, 40.01], [-3.31, 0.47, 38.57], [-1.22, 4.02, 38.57], [-1.22, 6.39, 36.45], [-3.31, 2.84, 36.45], [-1.21, 1.68, 34.45], [-3.32, 5.21, 34.44], [-1.21, 4.07, 32.93], [-3.31, 0.46, 32.97], [-1.22, 6.44, 31.56], [-3.3, 2.85, 31.58], [-1.32, 1.73, 29.63], [-5.41, 1.64, 50.38], [-5.41, 3.98, 48.54], [-7.5, 0.47, 48.59], [-5.41, 6.35, 47.16], [-7.5, 2.84, 47.1], [-5.41, 1.62, 45.68], [-7.5, 5.22, 45.69], [-7.5, 0.47, 43.58], [-5.41, 4.02, 43.58], [-7.5, 2.83, 41.45], [-5.41, 6.39, 41.45], [-7.5, 5.21, 40.01], [-5.4, 1.65, 40.01], [-7.5, 0.47, 38.57], [-5.41, 4.02, 38.57], [-5.41, 6.39, 36.45], [-7.5, 2.84, 36.45], [-5.42, 1.69, 34.43], [-7.5, 5.2, 34.41], [-5.42, 4.07, 32.9], [-7.49, 0.47, 32.92], [-5.39, 6.44, 31.56], [-7.48, 2.83, 31.49], [-5.22, 1.78, 29.53], [-9.59, 1.64, 50.38], [-9.6, 3.98, 48.54], [-11.69, 0.47, 48.59], [-9.6, 6.35, 47.16], [-11.69, 2.84, 47.1], [-9.6, 1.62, 45.68], [-11.69, 5.22, 45.69], [-11.69, 0.47, 43.58], [-9.59, 4.02, 43.58], [-11.69, 2.83, 41.45], [-9.59, 6.39, 41.45], [-11.69, 5.21, 40.01], [-9.59, 1.65, 40.01], [-11.69, 0.47, 38.57], [-9.59, 4.02, 38.57], [-9.59, 6.39, 36.45], [-11.69, 2.84, 36.45], [-9.59, 1.69, 34.42], [-11.68, 5.2, 34.43], [-9.59, 4.05, 32.87], [-11.69, 0.46, 32.95], [-9.6, 6.43, 31.57], [-11.72, 2.84, 31.53], [-9.69, 1.71, 29.53]], "relaxed_positions_A": [[-1.16, 3.55, 7.22], [-0.4, 0.0, 7.22], [-4.75, 7.1, 8.54], [-3.1, 3.55, 8.54], [-6.29, 3.55, 8.4], [-1.56, 7.1, 8.4], [-5.15, 2.25, 8.35], [-2.7, 1.3, 8.35], [-5.15, 4.85, 8.35], [-2.7, 5.8, 8.35], [-0.5, 7.1, 9.78], [-1.07, 3.55, 9.78], [-4.25, 7.1, 10.72], [-3.61, 3.55, 10.72], [-1.56, 3.55, 12.0], [-6.3, 7.1, 12.01], [-3.14, 7.1, 12.03], [-4.71, 3.55, 12.03], [-2.06, 5.8, 12.04], [-5.8, 4.86, 12.03], [-2.06, 1.31, 12.03], [-5.8, 2.24, 12.03], [-3.62, 3.55, 13.33], [-4.24, 0.0, 13.33], [-1.09, 3.55, 14.26], [-0.48, 0.0, 14.26], [-4.71, 0.0, 15.57], [-3.14, 3.55, 15.57], [-6.28, 3.55, 15.57], [-1.57, 0.0, 15.57], [-5.19, 2.24, 15.57], [-2.67, 1.31, 15.57], [-5.19, 4.87, 15.57], [-2.67, 5.79, 15.57], [-0.48, 0.0, 16.89], [-1.09, 3.55, 16.89], [-4.24, 0.0, 17.81], [-3.62, 3.55, 17.81], [-1.57, 3.55, 19.13], [-6.28, 0.0, 19.13], [-3.14, 0.0, 19.13], [-4.71, 3.55, 19.13], [-2.05, 5.79, 19.13], [-5.81, 4.87, 19.13], [-2.05, 1.31, 19.13], [-5.81, 2.24, 19.13], [-3.62, 3.55, 20.44], [-4.24, 0.0, 20.44], [-1.09, 3.55, 21.36], [-0.48, 0.0, 21.36], [-4.7, 0.0, 22.67], [-3.16, 3.55, 22.67], [-6.29, 3.55, 22.67], [-1.57, 0.0, 22.67], [-5.2, 2.24, 22.67], [-2.66, 1.31, 22.66], [-5.2, 4.86, 22.69], [-2.66, 5.79, 22.69], [-0.46, 0.02, 23.99], [-1.12, 3.53, 23.99], [-4.19, 0.05, 24.94], [-3.66, 3.5, 24.94], [-1.61, 3.56, 26.13], [-6.25, 7.08, 26.14], [-3.16, 0.01, 26.33], [-4.7, 3.53, 26.31], [-2.03, 5.79, 26.33], [-5.83, 4.85, 26.33], [-1.99, 1.29, 26.47], [-5.86, 2.24, 26.45], [-3.55, 3.51, 27.52], [-4.32, 0.01, 27.52], [-7.45, 3.55, 7.22], [-6.69, 0.0, 7.22], [-11.03, 7.1, 8.54], [-9.39, 3.55, 8.54], [-0.01, 3.55, 8.4], [-7.84, 7.1, 8.4], [-11.43, 2.25, 8.35], [-8.99, 1.3, 8.35], [-11.43, 4.85, 8.35], [-8.98, 5.8, 8.35], [-6.78, 7.1, 9.78], [-7.35, 3.55, 9.78], [-10.53, 7.1, 10.72], [-9.89, 3.55, 10.72], [-7.84, 3.55, 12.0], [-0.01, 7.1, 12.01], [-9.43, 7.1, 12.03], [-10.99, 3.55, 12.03], [-8.34, 5.8, 12.04], [-12.08, 4.86, 12.03], [-8.34, 1.31, 12.03], [-12.08, 2.24, 12.03], [-9.9, 3.55, 13.33], [-10.52, 0.0, 13.33], [-7.38, 3.55, 14.26], [-6.76, 0.0, 14.26], [-11.0, 0.0, 15.57], [-9.43, 3.55, 15.57], [0.0, 3.55, 15.57], [-7.85, 0.0, 15.57], [-11.47, 2.24, 15.57], [-8.95, 1.31, 15.57], [-11.47, 4.87, 15.57], [-8.95, 5.79, 15.57], [-6.76, 0.0, 16.89], [-7.38, 3.55, 16.89], [-10.52, 0.0, 17.81], [-9.9, 3.55, 17.81], [-7.85, 3.55, 19.13], [0.0, 0.0, 19.13], [-9.43, 0.0, 19.13], [-11.0, 3.55, 19.13], [-8.33, 5.79, 19.13], [-12.09, 4.87, 19.13], [-8.33, 1.31, 19.13], [-12.09, 2.24, 19.13], [-9.9, 3.55, 20.44], [-10.52, 0.0, 20.44], [-7.38, 3.55, 21.36], [-6.76, 0.0, 21.36], [-10.98, 0.0, 22.67], [-9.44, 3.55, 22.67], [-0.01, 3.55, 22.67], [-7.85, 0.0, 22.67], [-11.48, 2.24, 22.66], [-8.94, 1.31, 22.67], [-11.48, 4.86, 22.68], [-8.94, 5.79, 22.68], [-6.73, 0.01, 23.99], [-7.4, 3.53, 23.99], [-10.48, 0.02, 24.92], [-9.95, 3.51, 24.93], [-7.89, 3.56, 26.16], [-12.53, 7.08, 26.14], [-9.44, -0.01, 26.29], [-10.99, 3.54, 26.31], [-8.3, 5.79, 26.31], [-12.13, 4.85, 26.32], [-8.3, 1.29, 26.41], [-12.13, 2.24, 26.42], [-9.82, 3.54, 27.5], [-10.59, -0.0, 27.49], [-1.21, 1.66, 50.37], [-1.21, 4.0, 48.53], [-3.31, 0.49, 48.58], [-1.22, 6.36, 47.14], [-3.31, 2.86, 47.09], [-1.21, 1.64, 45.67], [-3.31, 5.24, 45.67], [-3.31, 0.49, 43.57], [-1.21, 4.04, 43.57], [-3.31, 2.85, 41.44], [-1.21, 6.4, 41.44], [-3.31, 5.22, 40.0], [-1.21, 1.67, 40.0], [-3.31, 0.49, 38.56], [-1.21, 4.04, 38.56], [-1.21, 6.41, 36.44], [-3.31, 2.86, 36.44], [-1.21, 1.7, 34.36], [-3.31, 5.23, 34.35], [-1.21, 4.09, 32.88], [-3.31, 0.49, 32.93], [-1.22, 6.46, 31.49], [-3.29, 2.88, 31.52], [-1.31, 1.71, 29.62], [-5.4, 1.66, 50.37], [-5.4, 4.0, 48.53], [-7.5, 0.49, 48.58], [-5.41, 6.36, 47.14], [-7.5, 2.86, 47.09], [-5.4, 1.64, 45.67], [-7.5, 5.24, 45.67], [-7.5, 0.49, 43.57], [-5.4, 4.04, 43.57], [-7.5, 2.85, 41.44], [-5.4, 6.4, 41.44], [-7.5, 5.22, 40.0], [-5.4, 1.67, 40.0], [-7.5, 0.49, 38.56], [-5.4, 4.04, 38.56], [-5.4, 6.41, 36.44], [-7.5, 2.86, 36.44], [-5.41, 1.71, 34.34], [-7.5, 5.22, 34.32], [-5.41, 4.09, 32.85], [-7.49, 0.5, 32.87], [-5.39, 6.47, 31.49], [-7.48, 2.87, 31.39], [-5.22, 1.76, 29.53], [-9.59, 1.66, 50.37], [-9.59, 4.0, 48.53], [-11.69, 0.49, 48.58], [-9.59, 6.36, 47.14], [-11.69, 2.86, 47.09], [-9.59, 1.64, 45.67], [-11.69, 5.24, 45.67], [-11.69, 0.49, 43.57], [-9.59, 4.04, 43.57], [-11.69, 2.85, 41.44], [-9.59, 6.4, 41.44], [-11.69, 5.22, 40.0], [-9.59, 1.67, 40.0], [-11.69, 0.49, 38.56], [-9.59, 4.04, 38.56], [-9.59, 6.41, 36.44], [-11.69, 2.86, 36.44], [-9.58, 1.71, 34.32], [-11.67, 5.22, 34.33], [-9.59, 4.08, 32.83], [-11.69, 0.49, 32.9], [-9.59, 6.46, 31.5], [-11.72, 2.87, 31.45], [-9.67, 1.68, 29.53]], "largest_force_eV_per_A": 0.023}, "notes_on_the_results": {"warnings": ["In the slab of KYS₂, the elements' potentials have shifted from the bulk's by amounts that differ by 0.28 eV, and their mean places its edges.", "KYS₂'s bare levels, and so the dipole, are those of its partly filled plane, and may be far from a real surface's. So may the line-up, where the crystals hardly bond.", "In r²SCAN's narrower gaps the two crystals' bands overlap, so charge that passes between them may make the offsets too small."]}, "run_times": ["structure search with the learned potential PET-MAD and D3 (216 atoms): 385 s on 16 vCPUs (AMD EPYC).", "r²SCAN+rVV10 potentials and edges of a bulk crystal in our DFT code, 2 runs (4 to 12 atoms): 8 to 9 s each on 16 vCPUs (AMD EPYC, Intel Xeon).", "HSE06 band edges of a bulk crystal in our DFT code, 2 runs (4 to 12 atoms): 9 to 21 s each on 16 vCPUs (AMD EPYC, Intel Xeon).", "r²SCAN+rVV10 relaxation of a slab in our DFT code, 3 runs (72 to 216 atoms): 51 to 1,286 s each on 16 vCPUs (AMD EPYC, Intel Xeon).", "r²SCAN+rVV10 single point of a slab in our DFT code, 3 runs (72 to 216 atoms): 50 to 661 s each on 16 vCPUs (AMD EPYC)."]}